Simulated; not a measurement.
{"material": "Amm2 KNbO₃(100) on R-3m RbHoO₂(0001)", "family": "junctions of semiconductors and insulators", "design": {"substrate": "RbHoO2", "film": "KNbO3", "fit": 1}, "method": "One abrupt interface between two stoichiometric slabs in vacuum, at 0 K, with the film strained to the substrate. Indices are on the axes of each space group's standard setting. Each crystal was relaxed beforehand in r²SCAN+rVV10 in VASP. The learned potential PET-MAD ranked its faces and endings, and with D3 chose the arrangement, and but for magnetic metals and some other magnets set the film's thinning and inner displacements and each slab's far face, which DFT holds as they are. r²SCAN+rVV10 in our DFT code (PAW, 480 eV, dipole correction) relaxed up to 6 Å on each side of the interface, and the same atoms of each slab alone, for up to three pairs of endings. The values are those of the pair with the highest work of separation less the cost of its two cuts, which is the potential's less what the bare slabs gain in DFT. Band edges are those of the unstrained bulk crystals in HSE06, plus any spin–orbit shift from r²SCAN in VASP, lined up by the atoms' potentials in each slab's middle, and followed to the interface along any field there.", "check_against_measurements": {"summary": "The valence offsets were compared with published measurements on 103 pairs, whatever face was measured, and the conduction offsets on 40, many of them derived from measured gaps. They were 0.91 and 0.93 eV off (root mean square). Half of the valence offsets were within 0.38 eV, but 19 missed by over 1 eV, and the worst by 3.9 eV. Sorted afterwards, those with a face that is said to be made neutral by a partly filled plane, or with a warning of a field, did no better than predicting no change, and those with a gap of over 6 eV were about 1.2 eV off. The work and the dipole are unchecked. About a fifth of the library was added after this comparison: most of its magnets, ordered alloys and semimetals, every crystal of over 24 atoms, and those with Pr, Nd or a noble gas.", "properties": {"valence offset": {"bar": "missed, with a mean error in a change of 0.92 eV, against a bar of 0.35 and 1.76 for predicting no change", "least_change_taken_as_resolved": "0.95 eV"}, "conduction offset": {"bar": "missed, with a mean error in a change of 0.70 eV, against a bar of 0.35 and 1.42 for predicting no change", "least_change_taken_as_resolved": "0.95 eV"}}}, "known_limit": "Where our DFT code holds a lanthanide's 4f shell in the core, it uses pslibrary's PAW files with an added f projector. That projector was set by agreement with VASP, so a repeat in VASP isn't wholly independent.", "warnings": ["The 4f electrons of Ho are held in the core, as for a trivalent atom, by pslibrary's PAW files with an added f projector that was set by agreement with VASP.", "Nothing tests how far the two crystals would react in time, or whether this interface could be grown. Other faces, endings or oxygen contents can give very different values."], "caution": "Some of these results are doubtful; see the notes after them.", "substrate": {"formula": "RbHoO2", "space_group": "R-3m", "lattice_lengths_A": [3.446, 3.446, 19.424], "face": "(0001)", "cells_in_the_ending": 2, "outer_planes_before_relaxing": "Rb, O₂ at 2.1 Å", "on_the_relaxed_bare_face": "each element's outermost atom lies at a depth of 0.0 Å for Rb, 1.8 Å for O and 2.9 Å for Ho", "hse06_gap_eV": 5.06, "r2scan_rvv10_gap_without_spin_orbit_coupling_eV": 4.07, "spin_orbit_coupling_included": true, "bare_ionisation_energy_eV": 2.22, "bare_electron_affinity_eV": -2.85}, "film": {"formula": "KNbO3", "space_group": "Amm2", "lattice_lengths_A": [3.965, 5.683, 5.701], "face": "(100)", "cells_in_the_ending": 2, "outer_planes_before_relaxing": "KO, Nb₂O₄ at 2.0 Å", "on_the_relaxed_bare_face": "each element's outermost atom lies at a depth of 0.0 Å for K, 0.1 Å for O and 1.8 Å for Nb", "note": "The lattice lengths are the unstrained crystal's, and the bare levels the strained film's.", "hse06_gap_eV": 3.29, "r2scan_rvv10_gap_without_spin_orbit_coupling_eV": 2.38, "spin_orbit_coupling_included": true, "bare_ionisation_energy_eV": 5.76, "bare_electron_affinity_eV": 2.47}, "fit": "6 cells of KNbO₃(100) on 10 of RbHoO₂(0001), with [001] along [1-100], in 102.8 Å² and 270 atoms; the film is strained by +4.7% and +1.1% in the plane and −1.5% along its normal", "values": {"valence_offset_eV": -2.05, "conduction_offset_eV": -3.82, "work_of_separation_J_per_m2": 0.73, "shortest_distance_across_A": 2.68, "interface_dipole_eV": 1.5, "alignment": "staggered (type II), with the lower conduction edge in KNbO₃ and the higher valence edge in RbHoO₂"}, "standard_errors": {}, "definitions": {"valence_offset_eV": "The film's valence edge less the substrate's.", "conduction_offset_eV": "The film's conduction edge less the substrate's.", "work_of_separation_J_per_m2": "The energy to part the interface into two relaxed slabs, with the film still strained.", "shortest_distance_across_A": "The shortest distance between an atom of the substrate and one of the film.", "interface_dipole_eV": "How far joining raises the film's levels against the substrate's, from where a common vacuum level puts them."}, "search": ["the learned potential PET-MAD, with D3's dispersion, relaxed 32 placings, and has a work of separation of 0.78 J/m² for this one", "RbHoO₂(0001) is made neutral by a partly filled outer plane, and ends, before relaxing and in 2 cells of its face, in Rb, O₂ at 2.1 Å", "KNbO₃(100) is made neutral by a partly filled outer plane, and ends, before relaxing and in 2 cells of its face, in KO, Nb₂O₄ at 2.0 Å", "the potential has no spin, and was given Y in place of Ho"], "other_endings": [], "bonding": "shortest distance across 2.68 Å (K–O, the film's atom first); contacts within 1.17 times their covalent radii and 0.7 Å of both atoms' shortest: K–O 6.8 per nm² at 2.68–2.85 Å, O–Rb 11.7 per nm² at 2.83–3.27 Å, K–Rb 1.9 per nm² at 3.02–3.09 Å, Nb–Rb 2.9 per nm² at 3.21–3.34 Å", "structure": {"cell_A": [[-5.168, -2.984, 0.0], [8.614, -14.92, 0.0], [0.0, 0.0, 53.76]], "symbols": "Rb O O Ho Ho O O Rb Rb O O Ho Ho O O Rb Rb O O Ho Ho O O Rb Rb O O Ho Ho O O Rb Rb O O Ho Ho O O Rb Rb O O Ho Ho O O Rb Rb O O Ho Ho O O Rb Rb O O Ho Ho O O Rb Rb O O Ho Ho O O Rb Rb O O Ho Ho O O Rb Rb O O Ho Ho O O Rb Rb O O Ho Ho O O Rb Rb O O Ho Ho O O Rb Rb O O Ho Ho O O Rb Rb O O Ho Ho O O Rb K O Nb O O Nb O O K O K O Nb O O Nb O O K O K O Nb O O Nb O O K O K O Nb O O Nb O O K O K O Nb O O Nb O O O K K O Nb O O Nb O O K O K O Nb O O Nb O O K O K O Nb O O Nb O O K O K O Nb O O Nb O O K O K O Nb O O Nb O O O K K O Nb O O Nb O O K O K O Nb O O Nb O O K O K O Nb O O Nb O O K O K O Nb O O Nb O O K O K O Nb O O Nb O O O K", "substrate_atoms": 120, "positions_from_the_learned_potential_A": [[3.32, -12.01, 7.09], [1.76, -12.9, 9.04], [5.1, -12.97, 8.93], [5.17, -10.94, 10.03], [3.43, -13.93, 10.18], [3.47, -11.92, 11.3], [6.85, -11.96, 11.25], [5.17, -12.93, 13.35], [1.72, -12.93, 13.35], [3.45, -13.92, 15.45], [5.17, -10.94, 15.45], [1.72, -14.92, 16.59], [3.45, -11.94, 16.59], [5.17, -12.93, 17.73], [1.72, -12.93, 17.73], [5.17, -10.94, 19.83], [3.45, -13.92, 19.83], [3.42, -11.95, 21.88], [1.73, -14.9, 21.9], [1.71, -12.93, 23.16], [5.16, -12.93, 23.04], [5.15, -10.99, 24.15], [3.45, -13.95, 24.27], [3.46, -11.69, 26.37], [1.59, -9.03, 7.09], [0.04, -9.92, 9.04], [3.38, -9.98, 8.93], [3.45, -7.95, 10.03], [1.71, -10.95, 10.18], [1.74, -8.94, 11.3], [5.13, -8.97, 11.25], [3.45, -9.95, 13.35], [-0.0, -9.95, 13.35], [1.72, -10.94, 15.45], [3.45, -7.96, 15.45], [-0.0, -11.94, 16.59], [1.72, -8.95, 16.59], [3.45, -9.95, 17.73], [-0.0, -9.95, 17.73], [3.45, -7.96, 19.83], [1.72, -10.94, 19.83], [1.74, -8.94, 21.84], [0.03, -11.93, 21.88], [0.01, -9.94, 23.04], [3.48, -9.95, 23.01], [3.45, -7.96, 24.16], [1.75, -10.86, 24.18], [1.85, -8.92, 25.95], [-0.13, -6.04, 7.09], [-1.68, -6.94, 9.04], [1.66, -7.0, 8.93], [1.73, -4.97, 10.03], [-0.02, -7.96, 10.18], [0.02, -5.95, 11.3], [3.41, -5.99, 11.25], [1.72, -6.96, 13.35], [-1.72, -6.96, 13.35], [-0.0, -7.96, 15.45], [1.72, -4.97, 15.45], [-1.72, -8.95, 16.59], [-0.0, -5.97, 16.59], [1.72, -6.96, 17.73], [-1.72, -6.96, 17.73], [1.72, -4.97, 19.83], [-0.0, -7.96, 19.83], [-0.03, -5.99, 21.89], [-1.71, -8.93, 21.89], [-1.73, -6.98, 23.18], [1.73, -6.94, 23.02], [1.66, -4.97, 24.16], [0.08, -7.98, 24.2], [0.23, -6.08, 26.4], [-1.85, -3.06, 7.09], [-3.41, -3.95, 9.04], [-0.07, -4.01, 8.93], [0.0, -1.98, 10.03], [-1.74, -4.98, 10.18], [-1.7, -2.97, 11.3], [1.68, -3.0, 11.25], [-0.0, -3.98, 13.35], [-3.45, -3.98, 13.35], [-1.72, -4.97, 15.45], [-0.0, -1.99, 15.45], [-3.45, -5.97, 16.59], [-1.72, -2.98, 16.59], [-0.0, -3.98, 17.73], [-3.45, -3.98, 17.73], [-0.0, -1.99, 19.83], [-1.72, -4.97, 19.83], [-1.73, -3.0, 21.85], [-3.43, -5.97, 21.9], [-3.46, -3.98, 23.07], [-0.01, -3.99, 23.04], [-0.02, -2.03, 24.16], [-1.75, -4.95, 24.27], [-1.86, -2.87, 26.11], [5.04, -15.0, 7.09], [3.48, -15.89, 9.04], [6.82, -15.95, 8.93], [6.9, -13.92, 10.03], [5.15, -16.92, 10.18], [5.19, -14.9, 11.3], [8.57, -14.94, 11.25], [6.89, -15.91, 13.35], [3.45, -15.91, 13.35], [5.17, -16.91, 15.45], [6.89, -13.92, 15.45], [3.45, -17.9, 16.59], [5.17, -14.92, 16.59], [6.89, -15.91, 17.73], [3.45, -15.91, 17.73], [6.89, -13.92, 19.83], [5.17, -16.91, 19.83], [5.15, -14.92, 21.85], [3.45, -17.89, 21.86], [3.43, -15.93, 23.07], [6.91, -15.9, 23.02], [6.85, -13.91, 24.15], [5.22, -16.88, 24.12], [5.2, -15.07, 26.12], [6.28, -16.21, 46.67], [4.92, -13.68, 46.58], [3.57, -17.77, 44.52], [7.0, -14.25, 44.75], [-0.27, -1.65, 44.75], [4.61, -13.86, 44.85], [-2.93, -3.25, 44.79], [4.29, -15.75, 44.78], [6.17, -16.27, 42.73], [3.74, -17.68, 42.68], [2.12, -15.3, 42.74], [4.87, -13.71, 42.67], [3.46, -17.84, 40.73], [6.87, -14.27, 40.73], [-0.36, -1.76, 40.73], [4.6, -13.86, 40.73], [-2.9, -3.33, 40.73], [4.23, -15.68, 40.73], [6.14, -16.29, 38.77], [3.72, -17.69, 38.78], [2.12, -15.3, 38.77], [4.87, -13.71, 38.78], [3.46, -17.84, 36.82], [6.87, -14.27, 36.82], [-0.36, -1.76, 36.82], [4.6, -13.86, 36.82], [-2.9, -3.33, 36.82], [4.23, -15.68, 36.82], [6.14, -16.29, 34.87], [3.72, -17.69, 34.87], [2.12, -15.3, 34.87], [4.87, -13.71, 34.87], [3.46, -17.84, 32.91], [6.87, -14.27, 32.92], [-0.36, -1.76, 32.91], [4.6, -13.86, 32.91], [-2.9, -3.33, 32.92], [4.23, -15.68, 32.91], [6.14, -16.29, 30.95], [3.67, -17.72, 30.92], [2.16, -15.28, 30.89], [4.93, -13.65, 30.96], [3.46, -17.84, 28.79], [6.79, -14.22, 28.75], [-0.36, -1.85, 28.75], [4.75, -13.83, 29.14], [-2.8, -3.29, 29.0], [4.32, -15.61, 28.99], [3.92, -17.59, 27.1], [1.81, -15.05, 26.21], [0.54, -6.26, 46.67], [-0.82, -3.74, 46.58], [-2.17, -7.83, 44.52], [1.25, -4.3, 44.75], [2.6, -6.63, 44.75], [-1.13, -3.91, 44.85], [-0.06, -8.22, 44.79], [-1.45, -5.81, 44.78], [0.43, -6.33, 42.73], [-2.0, -7.73, 42.68], [-3.62, -5.35, 42.74], [-0.88, -3.76, 42.67], [-2.29, -7.89, 40.73], [1.12, -4.32, 40.73], [2.51, -6.73, 40.73], [-1.14, -3.91, 40.73], [-0.03, -8.3, 40.73], [-1.51, -5.73, 40.73], [0.39, -6.35, 38.77], [-2.02, -7.74, 38.78], [-3.63, -5.35, 38.77], [-0.87, -3.77, 38.78], [-2.29, -7.89, 36.82], [1.12, -4.32, 36.82], [2.51, -6.73, 36.82], [-1.14, -3.91, 36.82], [-0.03, -8.3, 36.82], [-1.51, -5.73, 36.82], [0.39, -6.35, 34.87], [-2.02, -7.74, 34.87], [-3.63, -5.35, 34.87], [-0.87, -3.77, 34.87], [-2.29, -7.89, 32.91], [1.12, -4.32, 32.92], [2.51, -6.73, 32.91], [-1.14, -3.91, 32.91], [-0.03, -8.3, 32.92], [-1.51, -5.73, 32.91], [0.38, -6.34, 30.91], [-2.03, -7.75, 30.91], [-3.6, -5.32, 30.9], [-0.79, -3.75, 30.96], [-2.29, -7.9, 28.81], [1.08, -4.27, 28.79], [2.53, -6.82, 28.8], [-1.04, -3.81, 29.14], [0.12, -8.27, 28.85], [-1.4, -5.59, 28.81], [-1.93, -7.75, 27.07], [-3.54, -5.77, 26.22], [3.41, -11.23, 46.67], [2.05, -8.71, 46.58], [0.7, -12.8, 44.52], [4.13, -9.27, 44.75], [5.47, -11.6, 44.75], [1.74, -8.89, 44.85], [2.81, -13.19, 44.79], [1.42, -10.78, 44.78], [3.3, -11.3, 42.73], [0.87, -12.7, 42.68], [-0.75, -10.32, 42.74], [2.0, -8.74, 42.67], [0.58, -12.87, 40.73], [3.99, -9.3, 40.73], [5.38, -11.7, 40.73], [1.73, -8.89, 40.73], [2.85, -13.28, 40.73], [1.36, -10.71, 40.73], [3.26, -11.32, 38.77], [0.85, -12.72, 38.78], [-0.76, -10.33, 38.77], [2.0, -8.74, 38.78], [0.58, -12.87, 36.82], [3.99, -9.3, 36.82], [5.38, -11.7, 36.82], [1.73, -8.89, 36.82], [2.85, -13.28, 36.82], [1.36, -10.71, 36.82], [3.26, -11.32, 34.87], [0.85, -12.72, 34.87], [-0.76, -10.33, 34.87], [2.0, -8.74, 34.87], [0.58, -12.87, 32.91], [3.99, -9.3, 32.92], [5.38, -11.7, 32.91], [1.73, -8.89, 32.91], [2.85, -13.28, 32.92], [1.36, -10.71, 32.91], [3.26, -11.33, 30.91], [0.83, -12.72, 30.91], [-0.72, -10.31, 30.91], [2.04, -8.71, 30.96], [0.58, -12.87, 28.8], [3.92, -9.23, 28.79], [5.41, -11.76, 28.78], [1.85, -8.82, 29.13], [3.02, -13.25, 28.82], [1.47, -10.61, 28.86], [0.9, -12.63, 27.07], [-0.76, -10.27, 26.66]], "relaxed_positions_A": [[3.32, -12.01, 7.09], [1.76, -12.9, 9.04], [5.1, -12.97, 8.93], [5.17, -10.94, 10.03], [3.43, -13.93, 10.18], [3.47, -11.92, 11.3], [6.85, -11.96, 11.25], [5.17, -12.93, 13.35], [1.72, -12.93, 13.35], [3.45, -13.92, 15.45], [5.17, -10.94, 15.45], [1.72, -14.92, 16.59], [3.45, -11.94, 16.59], [5.17, -12.93, 17.73], [1.72, -12.93, 17.73], [5.17, -10.94, 19.83], [3.45, -13.92, 19.83], [3.42, -11.94, 21.92], [1.74, -14.9, 21.94], [1.71, -12.92, 23.14], [5.16, -12.93, 23.03], [5.16, -10.99, 24.16], [3.45, -13.94, 24.27], [3.45, -11.74, 26.28], [1.59, -9.03, 7.09], [0.04, -9.92, 9.04], [3.38, -9.98, 8.93], [3.45, -7.95, 10.03], [1.71, -10.95, 10.18], [1.74, -8.94, 11.3], [5.13, -8.97, 11.25], [3.45, -9.95, 13.35], [0.0, -9.95, 13.35], [1.72, -10.94, 15.45], [3.45, -7.96, 15.45], [0.0, -11.94, 16.59], [1.72, -8.95, 16.59], [3.45, -9.95, 17.73], [0.0, -9.95, 17.73], [3.45, -7.96, 19.83], [1.72, -10.94, 19.83], [1.74, -8.94, 21.89], [0.03, -11.93, 21.93], [0.02, -9.94, 23.04], [3.48, -9.95, 23.02], [3.45, -7.96, 24.17], [1.76, -10.86, 24.2], [1.85, -8.91, 25.94], [-0.13, -6.04, 7.09], [-1.68, -6.94, 9.04], [1.66, -7.0, 8.93], [1.73, -4.97, 10.03], [-0.02, -7.96, 10.18], [0.02, -5.95, 11.3], [3.41, -5.99, 11.25], [1.72, -6.96, 13.35], [-1.72, -6.96, 13.35], [0.0, -7.96, 15.45], [1.72, -4.97, 15.45], [-1.72, -8.95, 16.59], [0.0, -5.97, 16.59], [1.72, -6.96, 17.73], [-1.72, -6.96, 17.73], [1.72, -4.97, 19.83], [0.0, -7.96, 19.83], [-0.02, -5.99, 21.93], [-1.7, -8.93, 21.94], [-1.72, -6.98, 23.15], [1.74, -6.93, 23.03], [1.67, -4.96, 24.16], [0.09, -7.98, 24.22], [0.17, -6.06, 26.3], [-1.85, -3.06, 7.09], [-3.41, -3.95, 9.04], [-0.07, -4.01, 8.93], [0.0, -1.98, 10.03], [-1.74, -4.98, 10.18], [-1.7, -2.97, 11.3], [1.68, -3.0, 11.25], [0.0, -3.98, 13.35], [-3.45, -3.98, 13.35], [-1.72, -4.97, 15.45], [0.0, -1.99, 15.45], [-3.45, -5.97, 16.59], [-1.72, -2.98, 16.59], [0.0, -3.98, 17.73], [-3.45, -3.98, 17.73], [0.0, -1.99, 19.83], [-1.72, -4.97, 19.83], [-1.73, -3.0, 21.9], [-3.42, -5.97, 21.94], [-3.46, -3.98, 23.06], [-0.0, -3.99, 23.03], [-0.01, -2.03, 24.15], [-1.74, -4.96, 24.27], [-1.85, -2.89, 26.07], [5.04, -15.0, 7.09], [3.48, -15.89, 9.04], [6.82, -15.95, 8.93], [6.9, -13.92, 10.03], [5.15, -16.92, 10.18], [5.19, -14.9, 11.3], [8.57, -14.94, 11.25], [6.89, -15.91, 13.35], [3.45, -15.91, 13.35], [5.17, -16.91, 15.45], [6.89, -13.92, 15.45], [3.45, -17.9, 16.59], [5.17, -14.92, 16.59], [6.89, -15.91, 17.73], [3.45, -15.91, 17.73], [6.89, -13.92, 19.83], [5.17, -16.91, 19.83], [5.15, -14.92, 21.9], [3.46, -17.89, 21.92], [3.44, -15.93, 23.07], [6.91, -15.9, 23.02], [6.85, -13.91, 24.15], [5.23, -16.88, 24.13], [5.2, -15.07, 26.08], [6.26, -16.22, 46.68], [4.9, -13.69, 46.59], [3.55, -17.78, 44.53], [6.97, -14.26, 44.76], [-0.29, -1.67, 44.76], [4.59, -13.87, 44.86], [-2.96, -3.26, 44.8], [4.27, -15.77, 44.79], [6.15, -16.28, 42.74], [3.72, -17.69, 42.68], [2.1, -15.31, 42.75], [4.84, -13.72, 42.68], [3.43, -17.85, 40.74], [6.84, -14.28, 40.74], [-0.38, -1.77, 40.74], [4.58, -13.87, 40.74], [-2.92, -3.34, 40.74], [4.21, -15.69, 40.74], [6.11, -16.3, 38.78], [3.7, -17.7, 38.78], [2.09, -15.31, 38.78], [4.85, -13.72, 38.78], [3.43, -17.85, 36.83], [6.84, -14.28, 36.83], [-0.38, -1.77, 36.83], [4.58, -13.87, 36.83], [-2.92, -3.34, 36.83], [4.21, -15.69, 36.83], [6.11, -16.3, 34.88], [3.7, -17.7, 34.88], [2.09, -15.31, 34.88], [4.85, -13.72, 34.88], [3.43, -17.85, 32.92], [6.84, -14.28, 32.92], [-0.38, -1.77, 32.92], [4.58, -13.87, 32.92], [-2.92, -3.34, 32.92], [4.21, -15.69, 32.92], [6.12, -16.3, 30.94], [3.67, -17.71, 30.97], [2.13, -15.29, 30.89], [4.88, -13.67, 30.98], [3.46, -17.84, 28.78], [6.79, -14.22, 28.79], [-0.36, -1.84, 28.79], [4.73, -13.83, 29.14], [-2.81, -3.29, 29.0], [4.31, -15.62, 28.99], [3.88, -17.59, 27.1], [1.77, -15.0, 26.11], [0.52, -6.27, 46.68], [-0.84, -3.75, 46.59], [-2.19, -7.84, 44.53], [1.23, -4.31, 44.76], [2.58, -6.64, 44.76], [-1.16, -3.92, 44.86], [-0.08, -8.23, 44.8], [-1.47, -5.82, 44.79], [0.4, -6.34, 42.74], [-2.02, -7.74, 42.68], [-3.64, -5.36, 42.75], [-0.9, -3.78, 42.68], [-2.31, -7.9, 40.74], [1.1, -4.33, 40.74], [2.49, -6.74, 40.74], [-1.16, -3.92, 40.74], [-0.05, -8.31, 40.74], [-1.53, -5.75, 40.74], [0.37, -6.36, 38.78], [-2.04, -7.75, 38.78], [-3.65, -5.36, 38.78], [-0.89, -3.78, 38.78], [-2.31, -7.9, 36.83], [1.1, -4.33, 36.83], [2.49, -6.74, 36.83], [-1.16, -3.92, 36.83], [-0.05, -8.31, 36.83], [-1.53, -5.75, 36.83], [0.37, -6.36, 34.88], [-2.04, -7.75, 34.88], [-3.65, -5.36, 34.88], [-0.89, -3.78, 34.88], [-2.31, -7.9, 32.92], [1.1, -4.33, 32.92], [2.49, -6.74, 32.92], [-1.16, -3.92, 32.92], [-0.05, -8.31, 32.92], [-1.53, -5.75, 32.92], [0.36, -6.35, 30.9], [-2.04, -7.76, 30.95], [-3.62, -5.34, 30.89], [-0.83, -3.77, 30.98], [-2.3, -7.9, 28.81], [1.08, -4.27, 28.8], [2.53, -6.82, 28.83], [-1.06, -3.82, 29.14], [0.1, -8.26, 28.88], [-1.41, -5.61, 28.84], [-1.93, -7.77, 27.09], [-3.52, -5.86, 26.1], [3.39, -11.24, 46.68], [2.03, -8.72, 46.59], [0.68, -12.81, 44.53], [4.1, -9.28, 44.76], [5.45, -11.61, 44.76], [1.72, -8.9, 44.86], [2.79, -13.2, 44.8], [1.4, -10.79, 44.79], [3.28, -11.31, 42.74], [0.85, -12.71, 42.68], [-0.77, -10.33, 42.75], [1.97, -8.75, 42.68], [0.56, -12.88, 40.74], [3.97, -9.31, 40.74], [5.36, -11.71, 40.74], [1.71, -8.9, 40.74], [2.82, -13.29, 40.74], [1.34, -10.72, 40.74], [3.24, -11.33, 38.78], [0.83, -12.73, 38.78], [-0.78, -10.34, 38.78], [1.98, -8.75, 38.78], [0.56, -12.88, 36.83], [3.97, -9.31, 36.83], [5.36, -11.71, 36.83], [1.71, -8.9, 36.83], [2.82, -13.29, 36.83], [1.34, -10.72, 36.83], [3.24, -11.33, 34.88], [0.83, -12.73, 34.88], [-0.78, -10.34, 34.88], [1.98, -8.75, 34.88], [0.56, -12.88, 32.92], [3.97, -9.31, 32.92], [5.36, -11.71, 32.92], [1.71, -8.9, 32.92], [2.82, -13.29, 32.92], [1.34, -10.72, 32.92], [3.24, -11.35, 30.91], [0.82, -12.73, 30.95], [-0.74, -10.32, 30.91], [2.01, -8.73, 30.98], [0.57, -12.87, 28.8], [3.92, -9.23, 28.82], [5.41, -11.76, 28.8], [1.84, -8.83, 29.15], [3.0, -13.24, 28.84], [1.45, -10.62, 28.9], [0.87, -12.62, 27.08], [-0.77, -10.27, 26.59]], "largest_force_eV_per_A": 0.063}, "notes_on_the_results": {"warnings": ["Alone, the slab of RbHoO₂ has states deep in its gap, as a face that isn't fully reconstructed does. Its bare levels, the dipole and the work may therefore be far from a real surface's, and so may the line-up where the crystals hardly bond.", "KNbO₃'s bare levels, and so the dipole, are those of its partly filled plane, and may be far from a real surface's. So may the line-up, where the crystals hardly bond."]}, "run_times": ["structure search with the learned potential PET-MAD and D3 (270 atoms): 879 s on 16 vCPUs (AMD EPYC).", "r²SCAN+rVV10 potentials and edges of a bulk crystal in our DFT code, 2 runs (4 to 5 atoms): 5 to 8 s each on 16 vCPUs (AMD EPYC, Intel Xeon).", "HSE06 band edges of a bulk crystal in our DFT code (4 atoms): 18 s on 16 vCPUs (AMD EPYC).", "HSE06 band edges of a bulk crystal in our DFT code (5 atoms): 6 s on 16 vCPUs (AMD EPYC).", "r²SCAN+rVV10 relaxation of a slab in our DFT code (270 atoms): 1,438 s on 60 vCPUs (Intel Xeon).", "r²SCAN+rVV10 single point of a slab in our DFT code (270 atoms): 319 s on 60 vCPUs (Intel Xeon).", "r²SCAN+rVV10 relaxation of a slab in our DFT code, 2 runs (120 to 150 atoms): 325 to 402 s each on 16 vCPUs (AMD EPYC).", "r²SCAN+rVV10 single point of a slab in our DFT code, 2 runs (120 to 150 atoms): 84 to 115 s each on 16 vCPUs (AMD EPYC)."]}